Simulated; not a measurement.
{"property": "energy of slip along a plane", "host": "Ru", "host_structure": "fcc", "slip": "slip by 1/6[1 1 -2] on (1 1 1), beside an intrinsic fault, as in twinning", "series": ["The slip by 1/6[1 1 -2] on (1 1 1), beside an intrinsic fault, as in twinning in fcc crystals", "Slip in fcc Ru"], "definition": "It's the generalised stacking-fault energy: the excess over the perfect crystal, for each unit of area, as the crystal above a plane slips on that below. Its highest value is the unstable fault energy, and isn't a dislocation's Peierls barrier. On the straight path the atoms and the cell relax only along the normal. On the free path they also relax sideways, at right angles to the vector. No atom relaxes along the vector, and the plane keeps its smallest cell, so a lower route may exist.", "method": "r²SCAN, with plane waves and PAW, in a leaning periodic cell of 10 atoms with no vacuum, and one slip plane in its 22 Å. The learned potential PET-MAD mapped 77 shifts, up to 0.5 Å to either side of the straight path. Its lowest route gave the free path's starts. The plane waves faded out smoothly about a cutoff of 450 eV, with Gaussian smearing of 0.2 eV, and energies are taken to zero width. It was relaxed on 17×17×2 k-points, and its energy is on 32×32×4. The DFT code's search for lower electronic states ran on each final structure, and included magnetic ones. PBEsol, RPBE and LDA repeated the highest points and the end as single points on r²SCAN's structures, at 360, 360 and 360 eV. The structures were scaled by 0.996 for PBEsol, 1.012 for RPBE and 0.990 for LDA, which brings the pure host to that functional's own volume. There is no spin–orbit coupling, and no vibration or temperature. Neighbours are listed out to 3.27 Å, or to 1.22 times the nearest one's distance if that is more.", "known_errors": "The energy of slip hasn't been checked against measurements. Cells half as long again moved six curves' tops by 0.3% on average. A search on a wider grid, with about four times the points, found no lower unbroken path for any of 20 curves drawn at random.", "geometry_r2SCAN": {"vector_in_the_printed_cells_ang": [1.338, 0.773, 0.0], "its_length_ang": 1.546, "gap_between_the_atomic_planes_ang": 2.186}, "straight_path": {"highest_energy_mJ_per_m2": {"r2SCAN": 187, "PBEsol": 241, "RPBE": 182, "LDA": 255}, "agreement": "The methods agree on the sign. They span 73, or 34% of their mean size.", "its_share_of_the_vector": 0.53, "steepest_slope_r2SCAN_GPa": 15.65, "curve_r2SCAN": {"share_of_the_vector": [0.0, 0.1, 0.2, 0.3, 0.4, 0.5, 0.53, 0.6, 0.7, 0.8, 0.9, 1.0], "energy_mJ_per_m2": [-610, -522, -312, -77.4, 101, 184, 187, 158, 31.6, -162, -347, -427], "restoring_stress_GPa": [0.0, 10.55, 15.29, 13.75, 8.44, 1.64, -0.48, -5.28, -10.96, -13.22, -9.5, 0.0], "expansion_along_the_normal_ang": [-0.1, -0.09, -0.07, -0.05, -0.02, -0.01, -0.01, -0.02, -0.03, -0.06, -0.07, -0.08], "shortest_distance_across_the_plane_ang": ["Ru–Ru 2.66", "Ru–Ru 2.63", "Ru–Ru 2.63", "Ru–Ru 2.65", "Ru–Ru 2.66", "Ru–Ru 2.67", "Ru–Ru 2.67", "Ru–Ru 2.67", "Ru–Ru 2.65", "Ru–Ru 2.64", "Ru–Ru 2.64", "Ru–Ru 2.67"]}, "at_the_highest_point_r2SCAN": {"on_the_coarser_mesh_mJ_per_m2": 125, "nearest_inequivalent_atoms": [{"element": "Ru", "height_ang": -5.4, "neighbours_ang": "3 Ru at 2.642, 6 Ru at 2.677, 3 Ru at 2.711", "bader_charge_e": -0.01}, {"element": "Ru", "height_ang": -3.26, "neighbours_ang": "3 Ru at 2.609, 3 Ru at 2.642, 6 Ru at 2.677", "bader_charge_e": 0.03}, {"element": "Ru", "height_ang": -1.16, "neighbours_ang": "3 Ru at 2.609, 2 Ru at 2.670, 6 Ru at 2.677, 1 Ru at 3.240", "bader_charge_e": -0.01}, {"element": "Ru", "height_ang": 1.16, "neighbours_ang": "3 Ru at 2.626, 2 Ru at 2.670, 6 Ru at 2.677, 1 Ru at 3.240", "bader_charge_e": -0.01}, {"element": "Ru", "height_ang": 3.28, "neighbours_ang": "3 Ru at 2.626, 6 Ru at 2.677, 3 Ru at 2.704", "bader_charge_e": 0.02}], "cell_ang": [[2.677, 0.0, 0.0], [1.338, 2.318, 0.0], [-0.629, -0.363, 21.845]], "atoms_ang": ["Ru 1.338 0.773 1.115", "Ru 2.677 1.545 3.277", "Ru 0.000 0.000 5.505", "Ru 1.338 0.773 7.648", "Ru 0.000 0.000 9.749", "Ru 2.048 1.182 12.060", "Ru 3.386 1.955 14.183", "Ru 0.709 0.410 16.402", "Ru 2.048 1.182 18.580", "Ru 3.386 1.955 20.762"]}}, "free_path": {"highest_energy_mJ_per_m2": {"r2SCAN": 187, "PBEsol": 241, "RPBE": 182, "LDA": 255}, "agreement": "The methods agree on the sign. They span 73, or 34% of their mean size.", "its_share_of_the_vector": 0.53, "curve_r2SCAN": {"share_of_the_vector": [0.0, 0.1, 0.2, 0.3, 0.4, 0.5, 0.53, 0.6, 0.7, 0.8, 0.9, 1.0], "energy_mJ_per_m2": [-610, -522, -312, -77.4, 101, 184, 187, 158, 31.6, -162, -347, -427], "restoring_stress_GPa": [0.0, 10.57, 15.3, 13.75, 8.43, 1.64, -0.48, -5.26, -10.98, -13.26, -9.52, 0.0], "expansion_along_the_normal_ang": [-0.1, -0.09, -0.07, -0.05, -0.02, -0.01, -0.01, -0.02, -0.03, -0.06, -0.07, -0.08], "move_to_the_side_ang": [0.0, 0.0, 0.0, 0.0, 0.0, 0.0, 0.0, 0.0, 0.0, 0.0, 0.0, 0.0], "shortest_distance_across_the_plane_ang": ["Ru–Ru 2.66", "Ru–Ru 2.63", "Ru–Ru 2.63", "Ru–Ru 2.64", "Ru–Ru 2.66", "Ru–Ru 2.67", "Ru–Ru 2.67", "Ru–Ru 2.67", "Ru–Ru 2.65", "Ru–Ru 2.64", "Ru–Ru 2.64", "Ru–Ru 2.67"]}, "at_the_highest_point_r2SCAN": {"on_the_coarser_mesh_mJ_per_m2": 125, "nearest_inequivalent_atoms": [{"element": "Ru", "height_ang": -5.4, "neighbours_ang": "3 Ru at 2.642, 6 Ru at 2.677, 3 Ru at 2.712", "bader_charge_e": -0.01}, {"element": "Ru", "height_ang": -3.26, "neighbours_ang": "3 Ru at 2.609, 3 Ru at 2.642, 6 Ru at 2.677", "bader_charge_e": 0.03}, {"element": "Ru", "height_ang": -1.16, "neighbours_ang": "3 Ru at 2.609, 2 Ru at 2.670, 6 Ru at 2.677, 1 Ru at 3.240", "bader_charge_e": -0.01}, {"element": "Ru", "height_ang": 1.16, "neighbours_ang": "3 Ru at 2.627, 2 Ru at 2.670, 6 Ru at 2.677, 1 Ru at 3.240", "bader_charge_e": -0.01}, {"element": "Ru", "height_ang": 3.28, "neighbours_ang": "3 Ru at 2.627, 6 Ru at 2.677, 3 Ru at 2.704", "bader_charge_e": 0.02}], "cell_ang": [[2.677, 0.0, 0.0], [1.338, 2.318, 0.0], [-0.629, -0.363, 21.845]], "atoms_ang": ["Ru 1.337 0.776 1.110", "Ru 2.675 1.549 3.271", "Ru -0.002 0.003 5.499", "Ru 1.337 0.776 7.642", "Ru -0.002 0.003 9.744", "Ru 2.046 1.186 12.054", "Ru 3.384 1.959 14.178", "Ru 0.707 0.413 16.397", "Ru 2.046 1.186 18.575", "Ru 3.384 1.958 20.757"]}}, "energy_at_the_straight_path's_end_mJ_per_m2": {"r2SCAN": -427, "PBEsol": -403, "RPBE": -375, "LDA": -413}, "perfect_crystal_r2SCAN": {"space_group": "Fm-3m (225)", "unstrained_cell_to_which_the_indices_refer": {"a_ang": 3.786, "b_ang": 3.786, "c_ang": 3.786, "alpha": 90.0, "beta": 90.0, "gamma": 90.0}, "bulk_modulus_at_fixed_shape_and_sites_GPa": 332, "atoms": [{"element": "Ru", "neighbours_ang": "12 Ru at 2.677", "bader_charge_e": 0.0}]}, "run_times": ["r²SCAN relaxation of the perfect crystal, in the DFT code (1 atoms): 14 s on 8 vCPUs (AMD EPYC).", "a search of paths of slip on the learned potential PET-MAD (6 atoms): 27 s on 16 vCPUs (AMD EPYC).", "r²SCAN single points of the perfect crystal, in the DFT code (10 atoms): 159 s on 8 vCPUs (AMD EPYC).", "r²SCAN relaxations and single points along a slip, in the DFT code, 4 runs (10 atoms): 175 to 3,679 s each on 16 vCPUs (AMD EPYC).", "PBEsol search for the perfect crystal's volume, in the DFT code (1 atoms): 8 s on 8 vCPUs (AMD EPYC).", "PBEsol single points on r²SCAN's structures, in the DFT code (10 atoms): 114 s on 32 vCPUs (AMD EPYC).", "RPBE search for the perfect crystal's volume, in the DFT code (1 atoms): 7 s on 8 vCPUs (AMD EPYC).", "RPBE single points on r²SCAN's structures, in the DFT code (10 atoms): 257 s on 16 vCPUs (AMD EPYC).", "LDA search for the perfect crystal's volume, in the DFT code (1 atoms): 4 s on 8 vCPUs (AMD EPYC).", "LDA single points on r²SCAN's structures, in the DFT code (10 atoms): 98 s on 32 vCPUs (AMD EPYC)."]}